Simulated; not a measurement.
{"property": "local vibrational modes of a defect", "host": "α-Al₂O₃", "formula": "Al2O3", "defect": "C on a site of O paired with Ga on a site of Al", "symbol": "C_O–Ga_Al", "charge": "0", "space_group_of_the_host": "R-3c", "series": ["Local modes of C on a site of O paired with another defect, in α-Al₂O₃", "Local modes of C_O–Ga_Al in α-Al₂O₃, by charge", "Local modes of C_O–Ga_Al(0) across hosts"], "method": "Every value is calculated by DFT, and not measured, in the plane-wave PAW program VASP 6.6.1, and is in the meta-GGA r²SCAN unless it's under another method's name. The cell has 80 sites, on the lattice of r²SCAN in our DFT code, with one mean-value k-point, a cutoff of 500 eV and the PAW files Al, C_GW_new, Ga_d_GW and O_GW_new. Each run began with a rough one in PBEsol. The form and spin that it starts from were the lowest at this charge in HSE06, in a search of many sites, shapes and spins in our DFT code, on an earlier build, in which this charge is stable for some Fermi levels. That leaves out states whose carrier spreads into the host's bands. Such a search misses a lower form in about 4% of cases. r²SCAN relaxed that start, and moved the light atom (C#1) by ±0.02 Å along three axes. The other force constants began as the perfect supercell's in r²SCAN, with guessed springs for new bonds. Those that a local mode needs were then calculated, by further moves along it, until at least 95% of it lay along calculated moves. That analysis is by our own code. To compare methods, the screened hybrid HSE06 and the GGAs PBEsol and RPBE were each set to relax the defect in that cell, and to move it there along the highest of those modes, up to three (only the highest of a degenerate set), allowing for a small change in their shape. All keep that one lattice. Each method's own would change its values. There is no dispersion term, spin–orbit coupling, temperature or zero-point expansion of the lattice.", "lab_check": "For modes of heavier atoms, r²SCAN passed a check against 45 measured lines in semiconductors, with none in an oxide. It found no mode for one. Its harmonic values of the rest were 2.0% off on average and 9% at worst, and its changes between defects in one host were 8% off, with the right sign in 269 of the 270 that were over 3%. HSE06 was about 2% off, and PBEsol and RPBE 3 to 4% too low. Over both H and heavier atoms, 45 isotope shifts were 4.6% off. Most of the measured lines were read in abstracts, reviews and tables, and no mode in a gap of the host's bands was among them.", "known_error": "In 95 defects in oxides, nitrides and other crystals with wide gaps, a cell of about twice this size changed local modes by 0.5% on average and 2.6% at most, but for one that relaxed otherwise. A 2×2×2 k-mesh changed those of about 120 defects by 0.2% on average and 3% at most. Harder PAW files at 950 eV changed 115 defects' modes by 0.5% on average and 7% at most. Moving every atom changed three defects' by at most 0.2%. A mode near a band's edge can count as local in one cell and not in another, and one can be missed if it's weakly localised, above all in a gap, or if it lies mostly on a displaced neighbour. Under 1,000 cm⁻¹ HSE06's values, which come from its forces, are now and then rough. ", "definitions": "A local mode here lies outside the perfect crystal's phonon bands (over 1% above their top, or in a gap and 2.5% clear of them), and has at least 30% of its kinetic energy on the light atoms and their neighbours. The defect's other atoms may have modes of their own, which are given apart, and only where they were calculated and lie over 2% above the bands. The point group is that of the atoms within about 3 Å of the defect, to 0.05 Å. Modes that it makes degenerate are given as one, at their mean, since the cell's shape and its k-points can split them, and can lower the point group too. Wavenumbers are harmonic unless they're called anharmonic, and are for each element's commonest isotope. Whether a mode shows in infrared absorption or Raman scattering isn't calculated. A light atom's force constants and own wavenumbers are with every other atom held, along its three principal axes, and aren't lines of a spectrum. Its quartiles are those of the wavenumbers among which its kinetic energy along that axis is shared once all atoms move. Inside the host's bands these are rough, since they rest mostly on the perfect crystal's force constants, and are no sharp lines. A small v is a vacancy.", "structure_in_r²SCAN": {"shape": "One Ga lies on a 6-fold site of Al, with 1 C at 1.89 Å and 5 O at 1.90 to 2.11 Å. One C lies on a 4-fold site of O, with 1 Ga at 1.89 Å and 3 Al at 1.93 to 2.12 Å. Those two atoms are 1.89 Å apart.", "point_group": "C1", "atoms_Å": {"C#1": "0.000 0.000 0.000", "Ga#2": "0.852 -1.469 -0.839", "Al#3": "-1.697 -0.018 0.919", "Al#4": "0.744 1.371 1.369", "Al#5": "0.850 1.332 -1.410"}, "largest_force_left_eV/Å": 0.005}, "electrons_in_r²SCAN": {"net_spin_μB": 2, "moments_in_the_atoms'_spheres_μB": {"C#1": 0.88}, "least_gap_within_one_spin_at_the_k_point_eV": 1.76, "energies_of_other_net_spins_above_it_unrelaxed_eV": {"0 μB, with every electron paired (opposed spins weren't tried, and may lie lower)": 0.74, "4 μB": 6.79}}, "top_of_the_host's_phonon_bands_in_r²SCAN": "877 cm⁻¹, from the force constants of a perfect cell of 190 sites. Those lack the long-range field of the longest longitudinal optical waves, which may lie higher, or in a gap. Without that field a gap among the optical bands can also close, and a mode in it then isn't listed.", "local_modes": [{"r²SCAN_wavenumber_cm⁻¹": 912, "degeneracy": 1, "lies": "4% above the host's phonon bands, but so near them that the longest longitudinal optical waves, which the cell lacks, may reach it", "shares_of_its_kinetic_energy": {"C#1": 0.75, "Al#3": 0.07, "Ga#2": 0.03}, "moves_for_a_longest_of_1": {"C#1": "0.58 -0.44 -0.68", "Ga#2": "-0.03 0.06 0.04", "Al#3": "-0.17 0.01 0.12", "Al#4": "0.02 0.05 0.07", "Al#5": "-0.02 -0.04 0.03"}, "changes_of_bonds_with_those_moves": {"C#1–Ga#2": -0.98, "C#1–Al#3": 1.04, "C#1–Al#4": 0.62, "C#1–Al#5": -0.46}, "direction_of_C#1's_move": "47° from the c axis", "isotopes_in_r²SCAN": [{"change": "¹³C in place of ¹²C at C#1", "wavenumber_cm⁻¹": 886, "shift_cm⁻¹": -25.5}], "by_method_cm⁻¹": {"r²SCAN": 912, "HSE06": 907, "PBEsol": 897, "RPBE": 909}, "methods'_range_as_%_of_their_mean": 1.6}], "light_atoms_in_r²SCAN": [{"atom": "C#1", "neighbours_Å": {"Ga#2": 1.894, "Al#3": 1.93, "Al#4": 2.075, "Al#5": 2.118}, "principal_axes": [{"axis": "-0.55 0.47 0.68", "force_constant_eV/Å²": 31.5, "own_wavenumber_cm⁻¹": 845, "quartiles_cm⁻¹": [860, 910, 910]}, {"axis": "-0.53 -0.83 0.15", "force_constant_eV/Å²": 16.2, "own_wavenumber_cm⁻¹": 606, "quartiles_cm⁻¹": [480, 650, 680]}, {"axis": "0.64 -0.28 0.71", "force_constant_eV/Å²": 6.68, "own_wavenumber_cm⁻¹": 389, "quartiles_cm⁻¹": [300, 360, 410]}]}], "bonds_by_method_Å": {"C#1–Ga#2": {"r²SCAN": 1.894, "HSE06": 1.896, "PBEsol": 1.887, "RPBE": 1.891}}, "host_crystal": {"primitive_cell_Å": ["-4.7596 0.0000 0.0000", "2.3798 -4.1219 0.0000", "-2.3798 1.3740 4.3321"], "supercell_matrices": {"80 sites": [[-2, -2, 0], [-2, 0, 0], [0, 0, -2]]}}, "run_times": ["r²SCAN relaxation, force constants and local modes, in VASP, in the small cell (80 atoms): 1,879 s on 16 vCPUs (Intel Xeon).", "HSE06 relaxation and displacements, in VASP, in the small cell (80 atoms): 1,510 s on 32 vCPUs (AMD EPYC).", "PBEsol relaxation and displacements, in VASP, in the small cell (80 atoms): 288 s on 16 vCPUs (Intel Xeon).", "RPBE relaxation and displacements, in VASP, in the small cell (80 atoms): 371 s on 16 vCPUs (AMD EPYC).", "r²SCAN single point at another spin, in VASP, in the small cell, 2 runs (80 atoms): 63 to 230 s each on 16 vCPUs (AMD EPYC, Intel Xeon)."]}